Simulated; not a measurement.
{"series": "OH replaced by X (2.0 per nm², or 1 for each (1×1) cell of the unreconstructed face), on β-Si₃N₄(0001) with 6.0 OH and 6.0 NH per nm²", "what_changes": "the halogen X", "about": "These values are gathered from the members' own records, and the series may have further members that aren't given here. A pair of members is compared in the methods that have both. The methods disagree on it if two put it in opposite orders, each by more than any stated margin, and it's otherwise too close to tell if one is within that margin. Signs are counted likewise. A percentage is null where the mean size is within the margin. Agreement between methods doesn't show that they're right.", "quantities": [{"quantity": "the mean energy of OH(surface) + HX(g) → X(surface) + H₂O(g), in eV", "methods_and_checks": ["r²SCAN+rVV10, on the lowest structures that a search on learned potentials and DFT's relaxations found. A mean or a change counts from the starting surface. RPBE, rev-vdW-DF2 and HSE06 are single points on the r²SCAN+rVV10 structures and lattice, and of those only rev-vdW-DF2 has dispersion. The cell keeps the untreated lattice, so a modified layer can be strained. Energies have no zero-point, thermal or spin–orbit terms, and none is a barrier. These values haven't been checked against measurements. "], "members": [{"member": "F", "note": "The added atoms lie on the surface, and break none of its back bonds. Its own record lists a doubt.", "r²SCAN+rVV10": -0.4, "RPBE": -0.48, "rev-vdW-DF2": -0.36, "HSE06": -0.42}, {"member": "Cl", "note": "The added atoms lie on the surface, and break none of its back bonds. Its own record lists a doubt.", "r²SCAN+rVV10": 0.26, "RPBE": 0.24, "rev-vdW-DF2": 0.23, "HSE06": 0.26}, {"member": "Br", "note": "The added atoms lie on the surface, and break none of its back bonds. Its own record lists a doubt.", "r²SCAN+rVV10": 0.33, "RPBE": 0.34, "rev-vdW-DF2": 0.3, "HSE06": 0.36}], "agreement": {"margin": 0.03, "all methods": {"on_each_member's_sign": {"agree": 3, "disagree": 0}, "on_each_pair's_order": {"agree": 3, "disagree": 0}}, "RPBE against r²SCAN+rVV10": {"on_each_member's_sign": {"agree": 3, "disagree": 0}, "on_each_pair's_order": {"agree": 3, "disagree": 0}, "mean_difference": -0.03, "mean_absolute_difference_as_percent_of_the_mean_size": 11.1, "mean_absolute_difference_in_changes_between_members_as_percent_of_their_mean_size": 12.3}, "rev-vdW-DF2 against r²SCAN+rVV10": {"on_each_member's_sign": {"agree": 3, "disagree": 0}, "on_each_pair's_order": {"agree": 3, "disagree": 0}, "mean_difference": -0.00667, "mean_absolute_difference_as_percent_of_the_mean_size": 10.1, "mean_absolute_difference_in_changes_between_members_as_percent_of_their_mean_size": 9.6}, "HSE06 against r²SCAN+rVV10": {"on_each_member's_sign": {"agree": 3, "disagree": 0}, "on_each_pair's_order": {"agree": 3, "disagree": 0}, "mean_difference": 0.00333, "mean_absolute_difference_as_percent_of_the_mean_size": 5.1, "mean_absolute_difference_in_changes_between_members_as_percent_of_their_mean_size": 6.8}}}, {"quantity": "the rise of the vacuum level over the slab's inside, in eV", "methods_and_checks": ["r²SCAN+rVV10, on the lowest structures that a search on learned potentials and DFT's relaxations found. A mean or a change counts from the starting surface. RPBE, rev-vdW-DF2 and HSE06 are single points on the r²SCAN+rVV10 structures and lattice, and of those only rev-vdW-DF2 has dispersion. The cell keeps the untreated lattice, so a modified layer can be strained. Energies have no zero-point, thermal or spin–orbit terms, and none is a barrier. These values haven't been checked against measurements. "], "members": [{"member": "F", "note": "Its own record lists a doubt.", "r²SCAN+rVV10": -0.14, "RPBE": -0.13, "rev-vdW-DF2": -0.14, "HSE06": -0.13}, {"member": "Cl", "note": "Its own record lists a doubt.", "r²SCAN+rVV10": -0.11, "RPBE": -0.09, "rev-vdW-DF2": -0.12, "HSE06": -0.11}, {"member": "Br", "note": "Its own record lists a doubt.", "r²SCAN+rVV10": -0.11, "RPBE": -0.1, "rev-vdW-DF2": -0.14, "HSE06": -0.12}], "agreement": {"margin": 0.03, "all methods": {"on_each_member's_sign": {"agree": 3, "disagree": 0}, "on_each_pair's_order": {"agree": 0, "disagree": 0, "too_close_to_tell": 3}}, "RPBE against r²SCAN+rVV10": {"on_each_member's_sign": {"agree": 3, "disagree": 0}, "on_each_pair's_order": {"agree": 0, "disagree": 0, "too_close_to_tell": 3}, "mean_difference": 0.0133, "mean_absolute_difference_as_percent_of_the_mean_size": 11.1, "mean_absolute_difference_in_changes_between_members_as_percent_of_their_mean_size": null}, "rev-vdW-DF2 against r²SCAN+rVV10": {"on_each_member's_sign": {"agree": 3, "disagree": 0}, "on_each_pair's_order": {"agree": 0, "disagree": 0, "too_close_to_tell": 3}, "mean_difference": -0.0133, "mean_absolute_difference_as_percent_of_the_mean_size": 11.1, "mean_absolute_difference_in_changes_between_members_as_percent_of_their_mean_size": null}, "HSE06 against r²SCAN+rVV10": {"on_each_member's_sign": {"agree": 3, "disagree": 0}, "on_each_pair's_order": {"agree": 0, "disagree": 0, "too_close_to_tell": 3}, "mean_difference": 0.0, "mean_absolute_difference_as_percent_of_the_mean_size": 5.6, "mean_absolute_difference_in_changes_between_members_as_percent_of_their_mean_size": null}}}]}